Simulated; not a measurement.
{"series": "Adsorption of SiH4 on bixbyite Y₂O₃(111)", "what_changes": "how the surface is ended", "about": "These values are gathered from the members' own records, and the series may have further members that aren't given here. A pair of members is compared in the methods that have both. The methods disagree on it if two put it in opposite orders, each by more than any stated margin, and it's otherwise too close to tell if one is within that margin. Signs are counted likewise. A percentage is null where the mean size is within the margin. Agreement between methods doesn't show that they're right.", "quantities": [{"quantity": "adsorption energy, in eV", "methods_and_checks": ["Plane-wave PAW DFT, with one adsorbate in a periodic slab's cell. A learned potential proposed the poses, r²SCAN+rVV10 relaxed the best, and the other functionals took its lowest structure, which they relaxed again on metals and left as it was elsewhere, so another form may be lower in them. Each value is for the lowest structure found in which the adsorbate stays whole, counted from the clean slab and the free adsorbate, and is negative for binding. A member that reacted in every start, or in effect in its lowest structure, is missing. Reactions weren't searched for and no barrier was calculated, so a member with no remark on a lower product may be only metastable too. Members can also differ in their cell, as each one's coverage shows, and unlike surfaces in their slab's thickness and in how fully they're ended."], "members": [{"member": "bare bixbyite Y₂O₃(111)", "note": "0.5 per nm²; Si bonded to the surface's O at 1.80 Å; its class is unchecked against measurements", "r²SCAN+rVV10": -0.82, "rev-vdW-DF2": -0.61, "RPBE-D3": -0.49, "HSE06-D3": -0.98, "ωB97M-V": -0.81}, {"member": "fluorinated bixbyite Y₂O₃(111), with 3.1 bridging F per nm²", "note": "0.5 per nm²; Si bonded to the surface's O at 1.80 Å; its class is unchecked against measurements", "r²SCAN+rVV10": -0.67, "rev-vdW-DF2": -0.41, "RPBE-D3": -0.18, "HSE06-D3": -0.79, "ωB97M-V": -0.64}, {"member": "fluorinated bixbyite Y₂O₃(111), with 9.3 F per nm²", "note": "0.5 per nm²; Si bonded to the surface's O at 1.85 Å; its class is unchecked against measurements", "r²SCAN+rVV10": -0.39, "rev-vdW-DF2": -0.16, "RPBE-D3": 0.05, "HSE06-D3": -0.5, "ωB97M-V": -0.39}, {"member": "hydroxylated bixbyite Y₂O₃(111), with 3.1 bridging OH per nm²", "note": "0.5 per nm²; Si bonded to the surface's O at 1.78 Å; its class is unchecked against measurements", "r²SCAN+rVV10": -0.89, "rev-vdW-DF2": -0.64, "RPBE-D3": -0.49, "HSE06-D3": -1.04, "ωB97M-V": -0.88}], "agreement": {"margin": 0.05, "all methods": {"on_each_member's_sign": {"agree": 3, "disagree": 0, "too_close_to_tell": 1}, "on_each_pair's_order": {"agree": 5, "disagree": 0, "too_close_to_tell": 1}}, "rev-vdW-DF2 against r²SCAN+rVV10": {"on_each_member's_sign": {"agree": 4, "disagree": 0}, "on_each_pair's_order": {"agree": 5, "disagree": 0, "too_close_to_tell": 1}, "mean_difference": 0.238, "mean_absolute_difference_as_percent_of_the_mean_size": 34.3, "mean_absolute_difference_in_changes_between_members_as_percent_of_their_mean_size": 10.3}, "RPBE-D3 against r²SCAN+rVV10": {"on_each_member's_sign": {"agree": 3, "disagree": 0, "too_close_to_tell": 1}, "on_each_pair's_order": {"agree": 5, "disagree": 0, "too_close_to_tell": 1}, "mean_difference": 0.415, "mean_absolute_difference_as_percent_of_the_mean_size": 59.9, "mean_absolute_difference_in_changes_between_members_as_percent_of_their_mean_size": 31.5}, "HSE06-D3 against r²SCAN+rVV10": {"on_each_member's_sign": {"agree": 4, "disagree": 0}, "on_each_pair's_order": {"agree": 6, "disagree": 0}, "mean_difference": -0.135, "mean_absolute_difference_as_percent_of_the_mean_size": 19.5, "mean_absolute_difference_in_changes_between_members_as_percent_of_their_mean_size": 10.9}, "ωB97M-V against r²SCAN+rVV10": {"on_each_member's_sign": {"agree": 4, "disagree": 0}, "on_each_pair's_order": {"agree": 6, "disagree": 0}, "mean_difference": 0.0125, "mean_absolute_difference_as_percent_of_the_mean_size": 1.8, "mean_absolute_difference_in_changes_between_members_as_percent_of_their_mean_size": 5.5}}}]}